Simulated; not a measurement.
{"formula": "Bi3HfNbO9", "space_group": "P2_1", "property": "elastic stiffness", "method": {"name": "r²SCAN, from the stresses under strains of about 1% with the atoms relaxed, at 0 K", "program": "dft", "known_error": "In our tests of r²SCAN on semiconductors and insulators without moments, the bulk modulus was typically 6% from the measured one (167 crystals), and the shear modulus 4%, mostly too high (57)."}, "notes": ["The constants are the independent ones, in Voigt's notation, with x along a and y in the plane of a and b.", "The first three moduli are a polycrystal's, as Hill's means of Reuss's and Voigt's bounds, and they give the sound speeds and the Debye temperature. The hydrostatic bulk modulus is a single crystal's, in the limit of zero pressure. The minimum conductivity is Cahill's estimate of what vibrations alone would carry in the same solid fully disordered, at high temperature, and isn't the crystal's.", "An elastically stable crystal can still have unstable vibrations.", "The values leave out spin–orbit coupling.", "The remaining notes are on the crystal's structure and ground state.", "With spin–orbit coupling a gap in r²SCAN is usually too narrow, so it needn't be nearer the real one than the gap without."], "caution": "The crystal's structure or ground state is in some doubt; see the notes after the results.", "structure": {"cell": {"a": 5.488, "b": 5.557, "c": 13.278, "beta": 101.61}, "sites": [["Bi", "2a", 0.0135, 0, 0.0951], ["Bi", "2a", 0.2584, 0.0148, 0.4967], ["Bi", "2a", 0.4268, 0.9664, 0.8997], ["Hf", "2a", 0.3324, 0.5739, 0.6716], ["Nb", "2a", 0.1615, 0.5738, 0.3249], ["O", "2a", 0.0204, 0.81, 0.6258], ["O", "2a", 0.026, 0.5704, 0.1879], ["O", "2a", 0.0901, 0.2983, 0.6263], ["O", "2a", 0.2282, 0.7738, 0.9984], ["O", "2a", 0.2607, 0.2703, 1.0006], ["O", "2a", 0.3367, 0.6005, 0.8203], ["O", "2a", 0.3361, 0.616, 0.503], ["O", "2a", 0.3509, 0.8874, 0.3324], ["O", "2a", 0.4673, 0.3996, 0.3312]], "relaxed_in": "r²SCAN", "starting_structure": "a guess, made by putting other elements into another crystal's structure, and relaxing or resizing it with learned potentials"}, "values": {"bulk_modulus_GPa": 70.7, "shear_modulus_GPa": 55.2, "young_modulus_GPa": 131, "poisson_ratio": 0.19, "elastically_stable": true, "elastic_constants_GPa": {"C11": 162, "C12": 27.9, "C13": 48.8, "C22": 149, "C23": 33.9, "C33": 111, "C44": 49.9, "C55": 60.2, "C66": 68.2, "C15": -2.2, "C25": 0.0, "C35": -5.3, "C46": -1.7}, "density_g_per_cm3": 8.73, "hydrostatic_bulk_modulus_GPa": 70.0, "bulk_modulus_bounds_GPa": [70.0, 71.4], "shear_modulus_bounds_GPa": [53.9, 56.4], "universal_anisotropy_index": 0.25, "bulk_over_shear_modulus": 1.28, "young_moduli_along_x_y_z_GPa": [139, 137, 91.5], "linear_compressibilities_along_x_y_z_per_TPa": [3.56, 4.68, 6.04], "longitudinal_sound_speed_km_per_s": 4.07, "transverse_sound_speed_km_per_s": 2.51, "mean_sound_speed_km_per_s": 2.77, "debye_temperature_K": 341, "minimum_lattice_thermal_conductivity_W_per_m_K": 0.86}, "ground_state": {"method": "r²SCAN", "program": "dft", "energy_above_hull_meV_per_atom": 2, "magnetic_order": "none"}, "notes_on_the_results": {"notes": ["The remaining notes are on the crystal's structure and ground state.", "The ground state's band edges weren't searched for again with spin–orbit coupling, so its gap with that may be too wide.", "Without spin–orbit coupling, a wide gap in r²SCAN of an oxide of Bi is typically within about 10% of the measured edge of absorption."]}, "run_times": {"this_property": ["r²SCAN relaxation in a fixed cell for the elastic constants, 9 runs (28 atoms, 60 k-points): from 38 s (4 steps) to 1.9 min (8 steps) on 16 vCPUs (AMD EPYC), summing to 11 min."]}}